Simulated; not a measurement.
{"formula": "Na3PSe3S", "space_group": "R3c", "property": "Bader charges", "method": {"name": "r²SCAN, with Bader's analysis of the density", "program": "our DFT code", "known_error": "In our tests on over 100 crystals, our DFT code's and VASP's mean charges of an element differed by 0.01 e in the median, and by about 0.3 e at most, in perchlorates, where our DFT code's match a calculation with all the electrons."}, "notes": ["A Bader charge is not an oxidation state: in a salt it's usually smaller, and in an alloy it also counts how the atoms share the space.", "Our own script averages the atoms' charges, and gives any maximum of the density on a bond between two like atoms of a non-metal or metalloid to those atoms.", "The remaining notes are on the crystal's structure and ground state.", "The gap in r²SCAN is typically 20 to 30% too narrow, by our tests."], "structure": {"cell": {"a": 10.445, "c": 12.086}, "sites": [["Na", "18b", 0.0231, 0.4804, 0], ["P", "6a", 0, 0, 0.0174], ["Se", "18b", 0.102, 0.2319, 0.0784], ["S", "6a", 0, 0, 0.349]], "relaxed_in": "r²SCAN", "starting_structure": "a guess, made by putting other elements into another crystal's structure, and relaxing or resizing it with learned potentials"}, "values": {"mean_charges_e": {"Na": 0.86, "P": 0.8, "Se": -0.8, "S": -0.99}, "mean_basin_volumes_Å3": {"Na": 10.2, "P": 13.5, "Se": 37.7, "S": 33.1}}, "ground_state": {"method": "r²SCAN", "program": "our DFT code", "energy_above_hull_meV_per_atom": 0, "magnetic_order": "none"}, "run_times": {"this_property": ["Our DFT code, r²SCAN single point with Bader charges (16 atoms, 108 k-points): 38 s on 4 vCPUs (Intel Xeon)."]}}